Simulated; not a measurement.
{"material": "Pna2₁ BeSiN₂(120) on I4₁22 CdAs₂(110)", "family": "junctions of semiconductors and insulators", "design": {"substrate": "CdAs2", "film": "BeSiN2", "fit": 1}, "method": "One abrupt interface between two stoichiometric slabs in vacuum, at 0 K, with the film strained to the substrate. Indices are on the axes of each space group's standard setting. Each crystal was relaxed beforehand in r²SCAN+rVV10 in VASP. The learned potential PET-MAD ranked its faces and endings, and with D3 chose the arrangement, and but for magnetic metals and some other magnets set the film's thinning and inner displacements and each slab's far face, which DFT holds as they are. r²SCAN+rVV10 in our DFT code (PAW, 480 eV, dipole correction) relaxed up to 6 Å on each side of the interface, and the same atoms of each slab alone, for up to three pairs of endings. The values are those of the pair with the highest work of separation less the cost of its two cuts, which is the potential's less what the bare slabs gain in DFT. Band edges are those of the unstrained bulk crystals in HSE06, plus any spin–orbit shift from r²SCAN in VASP, lined up by the atoms' potentials in each slab's middle, and followed to the interface along any field there.", "check_against_measurements": {"summary": "The valence offsets were compared with published measurements on 103 pairs, whatever face was measured, and the conduction offsets on 40, many of them derived from measured gaps. They were 0.91 and 0.93 eV off (root mean square). Half of the valence offsets were within 0.38 eV, but 19 missed by over 1 eV, and the worst by 3.9 eV. Sorted afterwards, those with a face that is said to be made neutral by a partly filled plane, or with a warning of a field, did no better than predicting no change, and those with a gap of over 6 eV were about 1.2 eV off. The work and the dipole are unchecked. About a fifth of the library was added after this comparison: most of its magnets, ordered alloys and semimetals, every crystal of over 24 atoms, and those with Pr, Nd or a noble gas.", "properties": {"valence offset": {"bar": "missed, with a mean error in a change of 0.92 eV, against a bar of 0.35 and 1.76 for predicting no change", "least_change_taken_as_resolved": "0.95 eV"}, "conduction offset": {"bar": "missed, with a mean error in a change of 0.70 eV, against a bar of 0.35 and 1.42 for predicting no change", "least_change_taken_as_resolved": "0.95 eV"}}}, "known_limit": "Our DFT code often warns that a k-mesh, which is shifted off Γ, lacks the crystal's symmetry. For 107 bulk crystals with that warning, the HSE06 gaps were within 0.1 eV of VASP's. Its effect on the slabs is untested.", "warnings": ["Nothing tests how far the two crystals would react in time, or whether this interface could be grown. Other faces, endings or oxygen contents can give very different values."], "caution": "Some of these results are doubtful; see the notes after them.", "substrate": {"formula": "CdAs2", "space_group": "I4_122", "lattice_lengths_A": [7.997, 7.997, 4.701], "face": "(110)", "cells_in_the_ending": 2, "outer_planes_before_relaxing": "Cd, As₄ at 1.8 Å, Cd₂ at 2.8 Å", "on_the_relaxed_bare_face": "each element's outermost atom lies at a depth of 0.0 Å for Cd and 1.0 Å for As", "hse06_gap_eV": 0.91, "r2scan_rvv10_gap_without_spin_orbit_coupling_eV": 0.6, "spin_orbit_coupling_included": true, "bare_ionisation_energy_eV": 4.53, "bare_electron_affinity_eV": 3.62}, "film": {"formula": "BeSiN2", "space_group": "Pna2_1", "lattice_lengths_A": [4.969, 5.739, 4.672], "face": "(120)", "cells_in_the_ending": 1, "outer_planes_before_relaxing": "Be₂Si₂N₄, Be₂Si₂N₄ at 0.9 Å, Be₂Si₂N₄ at 2.5 Å", "on_the_relaxed_bare_face": "each element's outermost atom lies at a depth of 0.0 Å for N, 0.3 Å for Si and 0.3 Å for Be", "note": "The lattice lengths are the unstrained crystal's, and the bare levels the strained film's.", "hse06_gap_eV": 6.5, "r2scan_rvv10_gap_without_spin_orbit_coupling_eV": 5.76, "spin_orbit_coupling_included": false, "bare_ionisation_energy_eV": 7.59, "bare_electron_affinity_eV": 1.09}, "fit": "1 cell of BeSiN₂(120) on 2 of CdAs₂(110), with [001] along [001], in 53.2 Å² and 160 atoms; the film is strained by +0.6% and −1.5% in the plane and +0.4% along its normal", "values": {"valence_offset_eV": -2.32, "conduction_offset_eV": 3.28, "work_of_separation_J_per_m2": 1.13, "shortest_distance_across_A": 2.27, "interface_dipole_eV": 0.74, "alignment": "straddling (type I), with the lower conduction edge in CdAs₂ and the higher valence edge in CdAs₂"}, "standard_errors": {}, "definitions": {"valence_offset_eV": "The film's valence edge less the substrate's.", "conduction_offset_eV": "The film's conduction edge less the substrate's.", "work_of_separation_J_per_m2": "The energy to part the interface into two relaxed slabs, with the film still strained.", "shortest_distance_across_A": "The shortest distance between an atom of the substrate and one of the film.", "interface_dipole_eV": "How far joining raises the film's levels against the substrate's, from where a common vacuum level puts them."}, "search": ["the learned potential PET-MAD, with D3's dispersion, relaxed 32 placings, and has a work of separation of 1.16 J/m² for this one", "CdAs₂(110) is made neutral by a partly filled outer plane, and ends, before relaxing and in 2 cells of its face, in Cd, As₄ at 1.8 Å, Cd₂ at 2.8 Å", "BeSiN₂ ends, before relaxing and in one cell of its face, in Be₂Si₂N₄, Be₂Si₂N₄ at 0.9 Å, Be₂Si₂N₄ at 2.5 Å"], "other_endings": [], "bonding": "shortest distance across 2.27 Å (N–Cd, the film's atom first); contacts within 1.17 times their covalent radii and 0.7 Å of both atoms' shortest: N–Cd 3.8 per nm² at 2.27–2.35 Å, Be–Cd 1.9 per nm² at 2.53 Å, Si–As 1.9 per nm² at 2.65 Å", "structure": {"cell_A": [[4.701, 0.0, 0.0], [0.0, 11.309, 0.0], [0.0, 0.0, 53.76]], "symbols": "Cd As As As As Cd Cd As As As As Cd Cd As As As As Cd Cd As As As As Cd Cd As As As As Cd Cd As As As As Cd Cd As As As As Cd Cd As As As As Cd N N Be Be Si Si N N N N Si Si Be Be N N N N Be Be Si Si N N N N Si Si Be Be N N N N Be Be Si Si N N N N Si Si Be Be N N N N Be Be Si Si N N N Si N Si Be Be N N N N Be Be Si Si N N N Si N Si Be Be N N N N Be Be Si Si N N N Si N Si Be Be N N N N Be Be Si Si N N N Si N Si Be Be N N", "substrate_atoms": 48, "positions_from_the_learned_potential_A": [[0.02, 11.26, 7.31], [1.86, 1.12, 8.78], [0.64, 4.64, 8.65], [4.06, 6.67, 8.65], [2.84, 10.19, 8.79], [3.63, 3.0, 9.82], [1.07, 8.3, 9.83], [1.73, 4.6, 10.82], [0.58, 1.07, 10.85], [4.13, 10.23, 10.86], [2.97, 6.7, 10.82], [2.35, 0.0, 12.6], [4.7, 5.65, 12.6], [4.11, 1.07, 14.35], [2.94, 4.58, 14.35], [1.76, 6.73, 14.35], [0.59, 10.24, 14.35], [1.18, 2.83, 15.43], [3.53, 8.48, 15.43], [4.11, 4.58, 16.5], [2.94, 1.07, 16.5], [1.76, 10.24, 16.5], [0.59, 6.73, 16.5], [4.7, 0.0, 18.25], [2.35, 5.65, 18.25], [1.76, 1.07, 20.01], [0.59, 4.58, 20.01], [4.11, 6.73, 20.01], [2.94, 10.24, 20.01], [3.53, 2.83, 21.08], [1.18, 8.48, 21.08], [1.76, 4.58, 22.15], [0.59, 1.07, 22.15], [4.11, 10.24, 22.15], [2.94, 6.73, 22.15], [2.28, 11.19, 23.98], [0.1, 5.83, 23.86], [4.02, 0.98, 25.72], [3.01, 4.64, 25.42], [1.9, 6.81, 25.6], [0.56, 10.22, 25.94], [1.31, 2.69, 26.53], [3.46, 8.57, 26.95], [4.24, 4.45, 27.48], [2.99, 1.17, 27.91], [1.77, 10.35, 28.11], [0.63, 6.63, 27.7], [2.71, 5.79, 29.08], [1.18, 0.34, 46.45], [1.25, 3.17, 46.4], [2.79, 3.19, 46.16], [2.84, 5.96, 46.13], [2.84, 8.83, 46.14], [2.77, 0.4, 46.19], [1.22, 8.8, 46.38], [1.25, 5.98, 46.34], [3.59, 10.26, 45.77], [3.59, 7.41, 45.68], [0.65, 4.52, 45.66], [0.65, 7.36, 45.63], [0.61, 10.28, 45.78], [0.6, 1.79, 45.85], [3.55, 1.77, 45.58], [3.58, 4.6, 45.55], [1.21, 4.58, 43.93], [1.18, 7.43, 43.94], [2.93, 7.39, 43.83], [2.93, 10.26, 43.78], [2.96, 1.79, 43.89], [2.95, 4.59, 43.9], [1.24, 1.74, 43.87], [1.21, 10.24, 43.9], [3.56, 3.18, 43.09], [3.59, 0.36, 43.11], [0.63, 8.82, 43.1], [0.64, 0.35, 43.1], [0.64, 3.18, 43.1], [0.63, 5.98, 43.09], [3.54, 6.0, 43.07], [3.57, 8.84, 43.07], [1.21, 8.81, 41.46], [1.19, 0.35, 41.45], [2.97, 0.34, 41.43], [2.97, 3.17, 41.43], [2.96, 6.01, 41.43], [2.97, 8.84, 41.43], [1.21, 5.97, 41.43], [1.19, 3.16, 41.42], [3.54, 7.42, 40.61], [3.57, 4.61, 40.59], [0.62, 1.74, 40.6], [0.62, 4.57, 40.6], [0.62, 7.41, 40.6], [0.62, 10.24, 40.59], [3.53, 10.23, 40.58], [3.57, 1.77, 40.57], [1.21, 1.74, 38.97], [1.19, 4.59, 38.95], [2.97, 4.58, 38.94], [2.97, 7.41, 38.93], [2.97, 1.77, 38.93], [2.96, 10.25, 38.93], [1.21, 10.21, 38.94], [1.19, 7.4, 38.92], [3.54, 0.35, 38.12], [0.62, 5.98, 38.1], [3.57, 8.85, 38.1], [0.62, 8.81, 38.11], [0.62, 0.35, 38.1], [0.62, 3.17, 38.1], [3.53, 3.16, 38.08], [3.57, 6.01, 38.07], [1.21, 5.98, 36.47], [1.19, 8.83, 36.46], [2.97, 8.82, 36.44], [2.97, 0.34, 36.44], [2.97, 6.01, 36.44], [2.96, 3.18, 36.44], [1.21, 3.14, 36.44], [1.19, 0.34, 36.43], [3.54, 4.59, 35.62], [0.62, 10.22, 35.61], [3.57, 1.78, 35.61], [0.62, 1.74, 35.61], [0.62, 4.59, 35.61], [0.62, 7.41, 35.61], [3.53, 7.4, 35.59], [3.57, 10.25, 35.58], [1.22, 10.22, 33.96], [1.19, 1.74, 33.96], [2.98, 1.75, 33.95], [2.98, 4.57, 33.98], [2.98, 10.25, 33.93], [2.98, 7.44, 33.96], [1.23, 7.42, 33.93], [1.2, 4.58, 33.95], [3.56, 8.83, 33.11], [0.6, 3.15, 33.18], [3.58, 6.03, 33.18], [0.61, 6.0, 33.19], [0.59, 8.84, 33.17], [0.6, 0.32, 33.14], [3.54, 0.32, 33.09], [3.56, 3.18, 33.14], [1.22, 3.16, 31.51], [1.21, 5.99, 31.5], [3.02, 5.98, 31.56], [2.99, 8.81, 31.25], [2.99, 3.19, 31.46], [3.02, 0.35, 31.39], [1.27, 0.32, 31.33], [1.25, 8.82, 31.2], [3.63, 1.79, 30.75], [0.49, 7.37, 30.76], [3.62, 10.26, 30.6], [0.6, 10.27, 30.5], [0.51, 1.76, 30.96], [0.45, 4.56, 31.0], [3.57, 4.61, 30.77], [3.55, 7.35, 30.62]], "relaxed_positions_A": [[0.02, 11.26, 7.31], [1.86, 1.12, 8.78], [0.64, 4.64, 8.65], [4.06, 6.67, 8.65], [2.84, 10.19, 8.79], [3.63, 3.0, 9.82], [1.07, 8.3, 9.83], [1.73, 4.6, 10.82], [0.58, 1.07, 10.85], [4.13, 10.23, 10.86], [2.97, 6.7, 10.82], [2.35, 0.0, 12.6], [4.7, 5.65, 12.6], [4.11, 1.07, 14.35], [2.94, 4.58, 14.35], [1.76, 6.73, 14.35], [0.59, 10.24, 14.35], [1.18, 2.83, 15.43], [3.53, 8.48, 15.43], [4.11, 4.58, 16.5], [2.94, 1.07, 16.5], [1.76, 10.24, 16.5], [0.59, 6.73, 16.5], [4.7, 0.0, 18.25], [2.35, 5.65, 18.25], [1.76, 1.07, 20.01], [0.59, 4.58, 20.01], [4.11, 6.73, 20.01], [2.94, 10.24, 20.01], [3.53, 2.83, 21.08], [1.18, 8.48, 21.08], [1.76, 4.58, 22.15], [0.59, 1.07, 22.15], [4.11, 10.24, 22.15], [2.94, 6.73, 22.15], [2.29, 11.2, 23.95], [0.08, 5.8, 23.86], [4.02, 1.0, 25.69], [3.0, 4.61, 25.45], [1.93, 6.8, 25.59], [0.55, 10.22, 25.91], [1.32, 2.65, 26.61], [3.45, 8.6, 26.96], [4.27, 4.45, 27.5], [3.03, 1.14, 27.92], [1.73, 10.35, 28.1], [0.62, 6.67, 27.69], [2.71, 5.82, 29.05], [1.17, 0.34, 46.47], [1.24, 3.17, 46.41], [2.78, 3.19, 46.17], [2.83, 5.96, 46.15], [2.83, 8.83, 46.16], [2.76, 0.4, 46.2], [1.21, 8.8, 46.4], [1.25, 5.98, 46.36], [3.59, 10.26, 45.79], [3.58, 7.41, 45.7], [0.64, 4.52, 45.67], [0.64, 7.36, 45.65], [0.61, 10.28, 45.8], [0.59, 1.79, 45.87], [3.54, 1.77, 45.6], [3.57, 4.6, 45.57], [1.2, 4.58, 43.95], [1.17, 7.43, 43.96], [2.92, 7.39, 43.85], [2.92, 10.26, 43.79], [2.96, 1.79, 43.91], [2.94, 4.59, 43.92], [1.24, 1.74, 43.89], [1.2, 10.24, 43.91], [3.55, 3.18, 43.11], [3.58, 0.36, 43.12], [0.62, 8.82, 43.11], [0.63, 0.35, 43.12], [0.63, 3.18, 43.11], [0.62, 5.98, 43.11], [3.53, 6.0, 43.09], [3.56, 8.84, 43.09], [1.21, 8.81, 41.48], [1.18, 0.35, 41.47], [2.96, 0.34, 41.45], [2.96, 3.17, 41.45], [2.96, 6.01, 41.44], [2.96, 8.84, 41.44], [1.21, 5.97, 41.45], [1.18, 3.16, 41.43], [3.53, 7.42, 40.63], [3.56, 4.61, 40.61], [0.61, 1.74, 40.62], [0.61, 4.57, 40.62], [0.61, 7.41, 40.62], [0.61, 10.24, 40.61], [3.53, 10.23, 40.6], [3.56, 1.77, 40.58], [1.21, 1.74, 38.98], [1.18, 4.59, 38.97], [2.96, 4.58, 38.95], [2.96, 7.41, 38.95], [2.96, 1.77, 38.95], [2.96, 10.25, 38.95], [1.21, 10.21, 38.95], [1.18, 7.4, 38.94], [3.53, 0.35, 38.13], [0.61, 5.98, 38.12], [3.56, 8.85, 38.12], [0.61, 8.81, 38.12], [0.61, 0.35, 38.12], [0.61, 3.17, 38.12], [3.53, 3.16, 38.1], [3.56, 6.01, 38.09], [1.21, 5.98, 36.49], [1.18, 8.83, 36.48], [2.96, 8.82, 36.46], [2.96, 0.34, 36.46], [2.96, 6.01, 36.46], [2.96, 3.18, 36.46], [1.21, 3.14, 36.46], [1.18, 0.34, 36.45], [3.53, 4.59, 35.64], [0.61, 10.22, 35.63], [3.56, 1.78, 35.62], [0.61, 1.74, 35.63], [0.61, 4.59, 35.63], [0.61, 7.41, 35.62], [3.53, 7.4, 35.61], [3.56, 10.25, 35.6], [1.21, 10.22, 33.98], [1.18, 1.75, 33.98], [2.97, 1.75, 33.95], [2.97, 4.57, 33.98], [2.97, 10.25, 33.94], [2.97, 7.44, 33.96], [1.21, 7.42, 33.95], [1.18, 4.58, 33.97], [3.54, 8.83, 33.13], [0.59, 3.15, 33.18], [3.56, 6.02, 33.2], [0.6, 6.0, 33.18], [0.58, 8.84, 33.15], [0.6, 0.32, 33.12], [3.53, 0.33, 33.11], [3.54, 3.18, 33.15], [1.21, 3.17, 31.52], [1.19, 6.0, 31.51], [3.0, 5.99, 31.56], [2.98, 8.81, 31.24], [2.98, 3.2, 31.46], [3.01, 0.34, 31.4], [1.25, 0.32, 31.36], [1.23, 8.82, 31.22], [3.62, 1.79, 30.77], [0.48, 7.37, 30.74], [3.62, 10.26, 30.63], [0.6, 10.27, 30.48], [0.51, 1.76, 30.93], [0.45, 4.57, 30.97], [3.56, 4.62, 30.77], [3.54, 7.35, 30.63]], "largest_force_eV_per_A": 0.072}, "notes_on_the_results": {"warnings": ["Alone, the slab of CdAs₂ has states deep in its gap, as a face that isn't fully reconstructed does. Its bare levels, the dipole and the work may therefore be far from a real surface's, and so may the line-up where the crystals hardly bond.", "Alone, the slab of BeSiN₂ has states deep in its gap, as a face that isn't fully reconstructed does. Its bare levels, the dipole and the work may therefore be far from a real surface's, and so may the line-up where the crystals hardly bond."]}, "run_times": ["structure search with the learned potential PET-MAD and D3 (160 atoms): 638 s on 16 vCPUs (AMD EPYC).", "r²SCAN+rVV10 potentials and edges of a bulk crystal in our DFT code, 2 runs (6 to 16 atoms): 6 to 7 s each on 16 vCPUs (AMD EPYC).", "HSE06 band edges of a bulk crystal in our DFT code, 2 runs (6 to 16 atoms): 7 to 24 s each on 16 vCPUs (AMD EPYC).", "r²SCAN+rVV10 relaxation of a slab in our DFT code, 3 runs (48 to 160 atoms): 49 to 697 s each on 16 vCPUs (AMD EPYC).", "r²SCAN+rVV10 single point of a slab in our DFT code, 3 runs (48 to 160 atoms): 41 to 249 s each on 16 vCPUs (AMD EPYC, Intel Xeon)."]}